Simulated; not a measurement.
{"subject": "Diffusion of Al in place of Ti, with one Ti vacancy, along the (011) twin boundary of TiSi2 (C54)", "series": ["Vacancies, alone or with a guest, diffusing along the (011) twin boundary of TiSi2 (C54), in which the moving element changes", "Diffusion of Al in place of Ti, with one Ti vacancy, along grain boundaries of TiSi2 (C54), in which the boundary changes"], "method": "Plane-wave PAW r²SCAN, at a cutoff of 360 eV, with no spin–orbit coupling, zero-point energy, tunnelling or entropy. The periodic cell has 192 sites and one defect, 11.2 Å from its images. Its size is fixed, as are the atoms at its second boundary, 12.0 Å away. The perfect crystal's cell has 96 sites, and meshes that are about as dense. A learned potential proposed the defect's forms and the hops between them, some of several atoms at once, within about 4.5 Å of the boundary. An optimiser of ours then relaxed on r²SCAN's forces the forms that might be lowest, and the forms and saddles of the lowest routes, aiming at 0.03 eV/Å, on 4 k-points and with a Gaussian smearing of 0.25 eV. Those runs had no spin. It passed by those of the host's hops that the potential, corrected by the case's DFT results, put about 0.3 eV or more under their route's top. For some lesser hop it found only a path that stays under the route's top, and no saddle. Hops in which atoms pass from site to site in a ring round the cell, or that take an antisite about half its width from the rest of the defect, were left out. Each relaxed hop was traced from end to end, in steps that move no atom by more than about 1 Å, so a short one may have no points but its ends and its top. No frequencies were calculated. Each energy is a single point on 22 k-points, with a search for lower electronic states, extrapolated from a smearing of 0.15 eV. There the program solves a few k-points and interpolates to the rest, and the search's trials take a coarser mesh. The other methods are such single points on r²SCAN's deciding structures, on 22 k-points, scaled to their own volume of TiSi2: PBEsol (330 eV, lengths × 0.996) and RPBE (330 eV, lengths × 1.0114). Lengths, charges and moments are r²SCAN's. A route is a chain of hops that carries Al on without end, at least partly along the named direction, and its migration barrier is its highest point over that defect's lowest form. A guest and its vacancy or extra atom travel together, within about half the cell's width, so routes on which they part are left out. Of the host's atoms only Ti was sent from site to site, so forms and routes with antisites weren't sought, though any that turned up count. They could raise or lower the barrier. Each migration barrier counts from the lowest state in its own cell, so where the boundary binds the mover it can have a higher one than the crystal and still carry more.", "known_errors": "In random cases without a gap, a second search, twice as hard and on another potential, changed the easiest direction's value by 0.03 eV on average (2% of the mean value), and by over 0.1 eV in 4 of 32, and the other direction's by 0.02 eV on average (1% of the mean value), and by over 0.1 eV in 3 of 32. In tests, mostly of metals' grain boundaries, a new search in a cell of about twice the area changed the easiest direction's value by 0.15 eV on average (8% of the mean value), and by over 0.1 eV in 7 of 12, and the other direction's by 0.13 eV on average (6% of the mean value), and by over 0.1 eV in 3 of 11. One ordered boundary or interface at 0 K isn't a real one, which is more disordered and has many routes. ", "lab_check": "Too few measurements could be compared to pass or fail our migration barriers in conducting compounds. The mean error of r²SCAN was 1.56 eV for 3 loosely measured activation energies of guests in films of TiN (205% of their size, with all of ours too high). Such measurements disagree widely, and a film may have open gaps between its grains.", "clean_boundary": {"method": "r²SCAN", "crystal": "C54", "disorientation_deg": 88.03, "energy_J_m2": 0.273, "excess_volume_A": 0.12, "work_of_separation_J_m2": 3.71, "roomiest_hole_radius_A": 2.19, "roomiest_hole_radius_in_the_bulk_A": 1.74, "repeat_in_coincidence_cells": 1, "found_by": "A search of 1,394 trials on interatomic potentials, ranked by the learned PET-MAD, varied the grains' slide, the boundary's number of atoms and its repeat, at the crystal's composition. r²SCAN relaxed the lowest candidates, and this is the lowest of those that ended soundly, or the simplest that ties with it."}, "doubts": ["Some of these results are doubtful; see the notes after them."], "in_the_perfect_crystal": [{"defect": "Al in place of Ti, with one Ti vacancy", "searched": {"PET-MAD": {"starts": 30, "forms": 17, "paths": 134}, "r²SCAN": {"forms": 10, "paths": 3, "further_tops_looked_at": 8}}, "forms": [{"form": "A", "Al": {"neighbours_A": {"Si": [2.58, 2.6, 2.6, 2.61, 2.81, 2.84, 2.86, 2.87, 2.91, 2.93], "Ti": [3.13, 3.15, 3.18, 3.26]}, "next_atom_beyond_those_A": 4.13, "Voronoi_volume_A3": 15.2, "from_the_nearest_Ti_site_A": 0.07, "Bader_charge_e": 1.77}, "emptiest_Ti_site_before_it_was_emptied": {"neighbours_A": {"Si": [2.55, 2.55, 2.55, 2.55, 2.74, 2.74, 2.74, 2.74, 2.78, 2.78], "Ti": [3.19, 3.19, 3.19, 3.19]}, "next_atom_beyond_those_A": 4.18, "Voronoi_volume_A3": 14.0}, "nearest_atom_to_that_site_now_A": 2.31, "Al_to_that_A": 4.59, "over_the_lowest_form_eV": {"r²SCAN": 0.0}}, {"form": "B", "Al": {"neighbours_A": {"Si": [2.61, 2.61, 2.61, 2.61, 2.84, 2.84, 2.84, 2.84, 2.89, 2.89], "Ti": [3.17, 3.18, 3.18, 3.18]}, "next_atom_beyond_those_A": 4.17, "Voronoi_volume_A3": 15.2, "from_the_nearest_Ti_site_A": 0.0, "Bader_charge_e": 1.77}, "emptiest_Ti_site_before_it_was_emptied": {"neighbours_A": {"Si": [2.55, 2.55, 2.55, 2.55, 2.74, 2.74, 2.74, 2.74, 2.78, 2.78], "Ti": [3.19, 3.19, 3.19, 3.19]}, "next_atom_beyond_those_A": 4.18, "Voronoi_volume_A3": 14.0}, "nearest_atom_to_that_site_now_A": 2.41, "Al_to_that_A": 8.52, "over_the_lowest_form_eV": {"r²SCAN": 0.04}}, {"form": "C", "Al": {"neighbours_A": {"Si": [2.58, 2.63, 2.64, 2.73, 2.79, 2.81, 2.84, 2.85, 2.9, 2.93], "Ti": [3.13, 3.13, 3.19, 3.25]}, "next_atom_beyond_those_A": 4.11, "Voronoi_volume_A3": 15.4, "from_the_nearest_Ti_site_A": 0.07, "Bader_charge_e": 1.72}, "emptiest_Ti_site_before_it_was_emptied": {"neighbours_A": {"Si": [2.55, 2.55, 2.55, 2.55, 2.74, 2.74, 2.74, 2.74, 2.78, 2.78], "Ti": [3.19, 3.19, 3.19, 3.19]}, "next_atom_beyond_those_A": 4.18, "Voronoi_volume_A3": 14.0}, "nearest_atom_to_that_site_now_A": 2.25, "Al_to_that_A": 4.82, "over_the_lowest_form_eV": {"r²SCAN": 0.15}}], "main_hops": [{"hop": 1, "between_forms": ["A", "A"], "atoms_that_move_A": [["Al", 4.53]], "Al_at_the_top": {"neighbours_A": {"Si": [2.43, 2.46, 2.69, 2.71, 2.75, 2.78]}, "next_atom_beyond_those_A": 3.32, "Voronoi_volume_A3": 19.1, "Bader_charge_e": 1.63}, "top": "A saddle that converged only to 0.10 eV/Å.", "top_over_its_two_ends_eV": {"r²SCAN": [3.07, 3.07]}, "top_over_the_lowest_form_eV": {"r²SCAN": 3.07}}, {"hop": 2, "between_forms": ["C", "A"], "atoms_that_move_A": [["Ti", 3.28]], "Ti_at_the_top": {"neighbours_A": {"Si": [2.52, 2.56, 2.58, 2.6, 2.65, 2.91, 2.97, 2.97]}, "next_atom_beyond_those_A": 3.4, "Voronoi_volume_A3": 18.2, "Bader_charge_e": 1.29}, "top_over_its_two_ends_eV": {"r²SCAN": [3.73, 3.87]}, "top_over_the_lowest_form_eV": {"r²SCAN": 3.87}}], "lowest_route_in_any_direction": {"hops_in_a_repeat": 8, "repeat_A": 4.88, "highest_hop": 2, "migration_barrier_eV": {"r²SCAN": 3.87, "PBEsol": 4.23, "RPBE": 3.77}}}], "at_the_boundary": [{"defect": "Al in place of Ti, with one Ti vacancy", "searched": {"PET-MAD": {"starts": 59, "forms": 68, "paths": 403}, "r²SCAN": {"forms": 14, "paths": 10, "further_tops_looked_at": 10}}, "forms": [{"form": "A", "Al": {"height_A": 0.0, "neighbours_A": {"Si": [2.68, 2.68, 2.76, 2.76, 2.8, 2.8, 2.82, 2.82, 2.86, 2.86], "Ti": [2.96, 3.23, 3.23]}, "next_atom_beyond_those_A": 3.95, "Voronoi_volume_A3": 16.4, "from_the_nearest_Ti_site_A": 0.33, "Bader_charge_e": 1.63}, "emptiest_Ti_site_before_it_was_emptied": {"height_A": 0.0, "neighbours_A": {"Si": [2.58, 2.58, 2.59, 2.59, 2.75, 2.75, 2.79, 2.79, 2.84, 2.84], "Ti": [3.22, 3.22, 3.24, 3.24]}, "next_atom_beyond_those_A": 4.2, "Voronoi_volume_A3": 15.1}, "nearest_atom_to_that_site_now_A": 2.51, "Al_to_that_A": 3.55, "over_the_lowest_form_eV": {"r²SCAN": 0.0}}, {"form": "B", "Al": {"height_A": 0.0, "neighbours_A": {"Si": [2.67, 2.68, 2.76, 2.76, 2.78, 2.78, 2.82, 2.82, 2.93, 2.93], "Ti": [2.97, 3.2, 3.21]}, "next_atom_beyond_those_A": 3.56, "Voronoi_volume_A3": 16.3, "from_the_nearest_Ti_site_A": 0.33, "Bader_charge_e": 1.59}, "emptiest_Ti_site_before_it_was_emptied": {"height_A": 0.0, "neighbours_A": {"Si": [2.58, 2.58, 2.59, 2.59, 2.75, 2.75, 2.79, 2.79, 2.84, 2.84], "Ti": [3.22, 3.22, 3.24, 3.24]}, "next_atom_beyond_those_A": 4.2, "Voronoi_volume_A3": 15.1}, "nearest_atom_to_that_site_now_A": 2.42, "Al_to_that_A": 4.31, "over_the_lowest_form_eV": {"r²SCAN": 0.18}}, {"form": "C", "Al": {"height_A": 0.0, "neighbours_A": {"Si": [2.7, 2.7, 2.7, 2.71, 2.79, 2.79, 2.88, 2.88, 2.89, 2.9], "Ti": [3.06, 3.2, 3.21, 3.46]}, "next_atom_beyond_those_A": 4.02, "Voronoi_volume_A3": 16.4, "from_the_nearest_Ti_site_A": 0.24, "Bader_charge_e": 1.6}, "emptiest_Ti_site_before_it_was_emptied": {"height_A": 0.0, "neighbours_A": {"Si": [2.58, 2.58, 2.59, 2.59, 2.75, 2.75, 2.79, 2.79, 2.84, 2.84], "Ti": [3.22, 3.22, 3.24, 3.24]}, "next_atom_beyond_those_A": 4.2, "Voronoi_volume_A3": 15.1}, "nearest_atom_to_that_site_now_A": 2.5, "Al_to_that_A": 4.77, "over_the_lowest_form_eV": {"r²SCAN": 0.3}}, {"form": "D", "Al": {"height_A": 0.0, "neighbours_A": {"Si": [2.69, 2.69, 2.73, 2.73, 2.77, 2.77, 2.81, 2.81, 2.9, 2.91], "Ti": [2.96, 3.24, 3.25]}, "next_atom_beyond_those_A": 3.54, "Voronoi_volume_A3": 16.1, "from_the_nearest_Ti_site_A": 0.31, "Bader_charge_e": 1.64}, "emptiest_Ti_site_before_it_was_emptied": {"height_A": 0.0, "neighbours_A": {"Si": [2.58, 2.58, 2.59, 2.59, 2.75, 2.75, 2.79, 2.79, 2.84, 2.84], "Ti": [3.22, 3.22, 3.24, 3.24]}, "next_atom_beyond_those_A": 4.2, "Voronoi_volume_A3": 15.1}, "nearest_atom_to_that_site_now_A": 2.49, "Al_to_that_A": 4.76, "over_the_lowest_form_eV": {"r²SCAN": 0.31}}, {"form": "E", "Al": {"height_A": 0.04, "neighbours_A": {"Si": [2.67, 2.71, 2.72, 2.75, 2.75, 2.81, 2.82, 2.9, 2.94, 3.01], "Ti": [3.06, 3.16, 3.25, 3.39]}, "next_atom_beyond_those_A": 4.04, "Voronoi_volume_A3": 16.5, "from_the_nearest_Ti_site_A": 0.2, "Bader_charge_e": 1.59}, "emptiest_Ti_site_before_it_was_emptied": {"height_A": 3.03, "neighbours_A": {"Si": [2.48, 2.54, 2.54, 2.57, 2.66, 2.72, 2.76, 2.76, 2.77, 2.79], "Ti": [3.18, 3.2, 3.2, 3.24]}, "next_atom_beyond_those_A": 4.16, "Voronoi_volume_A3": 13.9}, "nearest_atom_to_that_site_now_A": 2.2, "Al_to_that_A": 5.02, "over_the_lowest_form_eV": {"r²SCAN": 0.48}}, {"form": "F", "Al": {"height_A": 0.03, "neighbours_A": {"Si": [2.69, 2.72, 2.73, 2.77, 2.78, 2.81, 2.81, 2.82, 2.86, 2.87], "Ti": [3.0, 3.2, 3.26, 3.45]}, "next_atom_beyond_those_A": 4.0, "Voronoi_volume_A3": 16.3, "from_the_nearest_Ti_site_A": 0.26, "Bader_charge_e": 1.59}, "emptiest_Ti_site_before_it_was_emptied": {"height_A": 3.03, "neighbours_A": {"Si": [2.48, 2.54, 2.54, 2.57, 2.66, 2.72, 2.76, 2.76, 2.77, 2.79], "Ti": [3.18, 3.2, 3.2, 3.24]}, "next_atom_beyond_those_A": 4.16, "Voronoi_volume_A3": 13.9}, "nearest_atom_to_that_site_now_A": 2.29, "Al_to_that_A": 5.11, "over_the_lowest_form_eV": {"r²SCAN": 0.52}}, {"form": "G", "Al": {"height_A": 3.13, "neighbours_A": {"Si": [2.56, 2.58, 2.59, 2.67, 2.7, 2.77, 2.8, 2.85, 2.86, 2.99], "Ti": [3.05, 3.14, 3.3, 3.3]}, "next_atom_beyond_those_A": 4.06, "Voronoi_volume_A3": 14.9, "from_the_nearest_Ti_site_A": 0.15, "Bader_charge_e": 1.85}, "emptiest_Ti_site_before_it_was_emptied": {"height_A": 0.0, "neighbours_A": {"Si": [2.58, 2.58, 2.59, 2.59, 2.75, 2.75, 2.79, 2.79, 2.84, 2.84], "Ti": [3.22, 3.22, 3.24, 3.24]}, "next_atom_beyond_those_A": 4.2, "Voronoi_volume_A3": 15.1}, "nearest_atom_to_that_site_now_A": 2.42, "Al_to_that_A": 4.94, "over_the_lowest_form_eV": {"r²SCAN": 0.81}}], "main_hops": [{"hop": 1, "between_forms": ["B", "D"], "atoms_that_move_A": [["Al", 4.47]], "Al_at_the_top": {"height_A": 0.0, "neighbours_A": {"Si": [2.31, 2.31, 2.34, 2.34]}, "next_atom_beyond_those_A": 2.88, "Voronoi_volume_A3": 16.8, "Bader_charge_e": 1.91}, "top_over_its_two_ends_eV": {"r²SCAN": [2.57, 2.44]}, "top_over_the_lowest_form_eV": {"r²SCAN": 2.75}}, {"hop": 2, "between_forms": ["C", "D"], "atoms_that_move_A": [["Ti", 3.27]], "Ti_at_the_top": {"height_A": 0.0, "neighbours_A": {"Si": [2.44, 2.44, 2.61, 2.62, 2.7, 2.7, 3.07, 3.07]}, "next_atom_beyond_those_A": 3.7, "Voronoi_volume_A3": 18.9, "Bader_charge_e": 1.26}, "top_over_its_two_ends_eV": {"r²SCAN": [2.66, 2.65]}, "top_over_the_lowest_form_eV": {"r²SCAN": 2.96}}, {"hop": 3, "between_forms": ["B", "C"], "atoms_that_move_A": [["Ti", 3.33]], "Ti_at_the_top": {"height_A": 0.0, "neighbours_A": {"Si": [2.45, 2.46, 2.61, 2.61, 2.67, 2.67]}, "next_atom_beyond_those_A": 3.09, "Voronoi_volume_A3": 18.5, "Bader_charge_e": 1.24}, "top_over_its_two_ends_eV": {"r²SCAN": [2.79, 2.66]}, "top_over_the_lowest_form_eV": {"r²SCAN": 2.96}}, {"hop": 4, "between_forms": ["G", "F"], "atoms_that_move_A": [["Al", 5.09]], "Al_at_the_top": {"height_A": 1.55, "neighbours_A": {"Si": [2.31, 2.47, 2.55, 2.69, 2.74], "Ti": [2.49]}, "next_atom_beyond_those_A": 3.11, "Voronoi_volume_A3": 17.6, "Bader_charge_e": 1.6}, "top_over_its_two_ends_eV": {"r²SCAN": [2.18, 2.46]}, "top_over_the_lowest_form_eV": {"r²SCAN": 2.98}}, {"hop": 5, "between_forms": ["A", "E"], "atoms_that_move_A": [["Ti", 4.66]], "Ti_at_the_top": {"height_A": 1.69, "neighbours_A": {"Si": [2.42, 2.47, 2.62, 2.66, 2.67, 2.84, 2.99], "Ti": [2.94, 2.95]}, "next_atom_beyond_those_A": 3.49, "Voronoi_volume_A3": 17.0, "Bader_charge_e": 1.2}, "top_over_its_two_ends_eV": {"r²SCAN": [4.03, 3.55]}, "top_over_the_lowest_form_eV": {"r²SCAN": 4.03}}], "lowest_route_along_[100]": {"hops_in_a_repeat": 9, "repeat_A": {"[100]": 4.78, "[01-1]": 0.0}, "highest_hop": 5, "migration_barrier_eV": {"r²SCAN": 4.03, "PBEsol": 4.01, "RPBE": 3.73}}, "lowest_route_along_[01-1]": {"hops_in_a_repeat": 6, "repeat_A": {"[100]": 0.0, "[01-1]": 5.92}, "highest_hop": 3, "migration_barrier_eV": {"r²SCAN": 2.96, "PBEsol": 2.96, "RPBE": 2.76}}}], "result": {"in the perfect crystal": {"migration_barrier_eV": {"r²SCAN": 3.87, "PBEsol": 4.23, "RPBE": 3.77}}, "along [100]": {"migration_barrier_eV": {"r²SCAN": 4.03, "PBEsol": 4.01, "RPBE": 3.73}}, "along [01-1]": {"migration_barrier_eV": {"r²SCAN": 2.96, "PBEsol": 2.96, "RPBE": 2.76}}, "segregation_energy_eV_negative_if_bound": {"r²SCAN": -1.01, "PBEsol": -0.92, "RPBE": -0.89}, "easiest_top_over_the_lowest_state_in_the_perfect_crystal_eV": {"r²SCAN": 1.96, "PBEsol": 2.04, "RPBE": 1.87}, "easiest_direction_less_the_perfect_crystal_eV": {"r²SCAN": -0.91, "PBEsol": -1.27, "RPBE": -1.01}, "agreement": "The methods agree on the sign. In r²SCAN, PBEsol and RPBE the migration barrier is lower along the boundary. They span 0.36 eV, or 28% of the largest.", "with_the_segregation_energy_counted": {"about": "That difference plus the segregation energy is the change in the activation energy of the flux that this defect carries, while it's dilute and in equilibrium with the perfect crystal. A strongly bound one soon fills its sites, and then gains less. Another defect may carry more.", "easiest_direction_less_the_perfect_crystal_eV": {"r²SCAN": -1.92, "PBEsol": -2.19, "RPBE": -1.9}, "agreement": "The methods agree on the sign. In r²SCAN, PBEsol and RPBE that flux has a lower activation energy along the boundary. They span 0.29 eV, or 13% of the largest."}, "log10_rates": {"about": "The common logarithm of (kT/h) exp(−E/kT), per second, with that migration barrier as E. The prefactor is assumed, and entropies and correlation are left out, so it may be off by a few powers of ten. It's for a defect that is already there.", "at_100_C": {"easiest direction": {"r²SCAN": -27.1, "PBEsol": -27.1, "RPBE": -24.4, "spread": 2.7}, "perfect crystal": {"r²SCAN": -39.4, "PBEsol": -44.2, "RPBE": -38.0, "spread": 6.2}}, "at_400_C": {"easiest direction": {"r²SCAN": -9.0, "PBEsol": -9.0, "RPBE": -7.5, "spread": 1.5}, "perfect crystal": {"r²SCAN": -15.8, "PBEsol": -18.5, "RPBE": -15.1, "spread": 3.4}}}}, "structures": {"of": "Al in place of Ti, with one Ti vacancy, at the boundary, relaxed in r²SCAN", "cell_A": [[9.5577, 5.9227, 0.0], [-9.5577, 5.9227, 0.0], [0.0, 0.0, 23.9105]], "boundary_at_z_A": 11.96, "symbols": "Si Si Si Si Si Si Si Si Si Si Si Si Si Si Si Si Si Si Si Si Si Si Si Si Si Si Si Si Si Si Si Si Ti Ti Ti Ti Ti Ti Ti Ti Si Si Si Si Si Si Si Si Si Si Si Si Si Si Si Si Si Si Si Si Si Si Si Si Si Si Si Si Si Si Si Si Si Si Si Si Si Si Si Si Si Si Si Si Si Si Si Si Si Si Si Si Si Si Si Si Si Si Si Si Si Si Si Si Si Si Si Si Si Si Si Si Si Si Si Si Si Si Si Si Si Si Si Si Si Si Si Si Si Si Si Si Si Si Si Si Ti Ti Ti Ti Ti Ti Ti Ti Ti Ti Ti Ti Ti Ti Ti Ti Ti Ti Ti Ti Ti Ti Ti Ti Ti Ti Ti Ti Ti Ti Ti Ti Ti Ti Ti Ti Ti Ti Ti Ti Ti Ti Ti Ti Ti Ti Ti Ti Ti Ti Ti Ti Ti Ti Al", "lowest_form_A": [[-1.78, 11.53, 1.15], [-3.0, 8.57, 1.15], [-0.6, 9.53, 1.99], [-4.18, 6.57, 1.99], [-0.6, 9.53, 21.92], [-4.18, 6.57, 21.92], [-3.0, 8.57, 22.76], [-1.78, 11.53, 22.76], [3.0, 5.61, 1.15], [1.78, 2.65, 1.15], [4.18, 3.61, 1.99], [0.6, 0.65, 1.99], [4.18, 3.61, 21.92], [0.6, 0.65, 21.92], [1.78, 2.65, 22.76], [3.0, 5.61, 22.76], [3.0, 11.53, 1.15], [1.78, 8.57, 1.15], [4.18, 9.53, 1.99], [0.6, 6.57, 1.99], [4.18, 9.53, 21.92], [0.6, 6.57, 21.92], [1.78, 8.57, 22.76], [3.0, 11.53, 22.76], [7.78, 11.53, 1.15], [6.56, 8.57, 1.15], [8.95, 9.53, 1.99], [5.38, 6.57, 1.99], [8.95, 9.53, 21.92], [5.38, 6.57, 21.92], [6.56, 8.57, 22.76], [7.78, 11.53, 22.76], [-4.14, 10.6, 0.0], [-0.64, 7.63, 0.0], [0.64, 4.67, 0.0], [4.14, 1.71, 0.0], [0.64, 10.6, 0.0], [4.14, 7.63, 0.0], [5.42, 10.6, 0.0], [8.92, 7.63, 0.0], [-4.19, 8.43, 3.98], [-0.59, 11.39, 3.97], [-1.79, 9.44, 5.03], [-2.99, 6.48, 5.02], [-1.79, 11.29, 6.93], [-2.99, 8.31, 6.94], [-4.2, 6.37, 7.98], [-0.6, 9.35, 7.97], [-4.18, 8.24, 9.97], [-0.52, 11.19, 9.95], [-1.68, 9.22, 10.8], [-3.1, 6.21, 10.77], [-3.1, 6.21, 13.14], [-1.68, 9.22, 13.11], [-4.18, 8.25, 13.94], [-0.52, 11.19, 13.96], [-0.6, 9.35, 15.94], [-4.2, 6.37, 15.93], [-2.99, 8.31, 16.97], [-1.79, 11.29, 16.98], [-2.99, 6.48, 18.89], [-1.79, 9.44, 18.88], [-0.59, 11.39, 19.94], [-4.19, 8.43, 19.93], [0.59, 2.51, 3.97], [4.19, 5.47, 3.98], [2.99, 3.52, 5.02], [1.79, 0.56, 5.02], [2.99, 5.35, 6.92], [1.79, 2.4, 6.92], [0.59, 0.46, 7.96], [4.18, 3.41, 7.98], [0.6, 2.3, 9.94], [4.18, 5.25, 9.96], [2.97, 3.25, 10.8], [1.67, 0.26, 10.8], [1.67, 0.26, 13.11], [2.97, 3.25, 13.1], [0.6, 2.3, 13.97], [4.17, 5.25, 13.95], [4.18, 3.41, 15.93], [0.59, 0.46, 15.95], [1.79, 2.4, 16.98], [2.99, 5.35, 16.99], [1.79, 0.56, 18.89], [2.99, 3.52, 18.89], [4.19, 5.46, 19.93], [0.59, 2.51, 19.94], [0.59, 8.43, 3.98], [4.19, 11.39, 3.98], [2.99, 9.44, 5.02], [1.79, 6.48, 5.02], [2.99, 11.29, 6.92], [1.78, 8.32, 6.92], [0.58, 6.38, 7.99], [4.18, 9.33, 7.98], [0.58, 8.19, 9.85], [4.14, 11.19, 9.96], [3.01, 9.2, 10.79], [1.84, 6.17, 10.8], [1.84, 6.17, 13.11], [3.01, 9.2, 13.12], [0.58, 8.19, 14.06], [4.14, 11.19, 13.95], [4.18, 9.33, 15.93], [0.58, 6.38, 15.92], [1.78, 8.32, 16.99], [2.99, 11.29, 16.99], [1.79, 6.48, 18.89], [2.99, 9.44, 18.89], [4.19, 11.39, 19.93], [0.59, 8.43, 19.93], [5.36, 8.43, 3.98], [8.97, 11.39, 3.97], [7.77, 9.44, 5.01], [6.56, 6.48, 5.02], [7.77, 11.28, 6.93], [6.56, 8.32, 6.92], [5.37, 6.38, 7.98], [8.96, 9.32, 7.95], [5.37, 8.22, 9.96], [8.95, 11.09, 9.87], [7.74, 9.16, 10.8], [6.58, 6.22, 10.81], [6.58, 6.22, 13.1], [7.74, 9.16, 13.11], [5.37, 8.22, 13.95], [8.95, 11.09, 14.04], [8.96, 9.32, 15.96], [5.37, 6.38, 15.93], [6.56, 8.32, 16.99], [7.77, 11.28, 16.98], [6.56, 6.48, 18.89], [7.77, 9.44, 18.9], [8.97, 11.39, 19.93], [5.36, 8.43, 19.93], [-1.78, 7.5, 3.03], [-3.0, 10.46, 3.03], [-0.6, 7.39, 5.98], [-4.18, 10.36, 5.98], [-2.98, 10.27, 8.95], [-1.78, 7.29, 8.94], [-4.14, 10.11, 11.96], [-2.99, 10.27, 14.96], [-1.78, 7.29, 14.96], [-4.18, 10.36, 17.92], [-0.6, 7.39, 17.94], [-1.78, 7.5, 20.88], [-3.0, 10.46, 20.88], [3.0, 1.58, 3.02], [1.78, 4.53, 3.03], [4.19, 1.48, 5.98], [0.6, 4.44, 5.96], [1.78, 4.34, 8.92], [2.98, 1.38, 8.94], [4.13, 1.23, 11.96], [0.61, 4.18, 11.96], [1.78, 4.34, 14.99], [2.98, 1.38, 14.97], [0.6, 4.44, 17.94], [4.19, 1.48, 17.93], [3.0, 1.58, 20.88], [1.78, 4.53, 20.88], [3.0, 7.5, 3.03], [1.78, 10.46, 3.03], [4.18, 7.4, 5.98], [0.6, 10.37, 5.98], [1.78, 10.25, 8.89], [2.99, 7.3, 8.93], [4.12, 7.18, 11.96], [1.78, 10.25, 15.02], [2.99, 7.3, 14.98], [0.6, 10.37, 17.93], [4.18, 7.4, 17.93], [3.0, 7.5, 20.88], [1.78, 10.46, 20.88], [7.78, 7.5, 3.03], [6.56, 10.46, 3.02], [8.96, 7.4, 5.96], [5.37, 10.36, 5.98], [6.56, 10.26, 8.92], [7.78, 7.3, 8.92], [8.94, 7.2, 11.96], [5.4, 10.13, 11.96], [6.56, 10.26, 14.99], [7.78, 7.3, 14.99], [5.37, 10.36, 17.93], [8.96, 7.4, 17.95], [7.78, 7.5, 20.88], [6.56, 10.46, 20.89], [-0.69, 6.84, 11.96]], "top_of_the_easiest_route_A": [[-1.78, 11.53, 1.15], [-3.0, 8.57, 1.15], [-0.6, 9.53, 1.99], [-4.18, 6.57, 1.99], [-0.6, 9.53, 21.92], [-4.18, 6.57, 21.92], [-3.0, 8.57, 22.76], [-1.78, 11.53, 22.76], [3.0, 5.61, 1.15], [1.78, 2.65, 1.15], [4.18, 3.61, 1.99], [0.6, 0.65, 1.99], [4.18, 3.61, 21.92], [0.6, 0.65, 21.92], [1.78, 2.65, 22.76], [3.0, 5.61, 22.76], [3.0, 11.53, 1.15], [1.78, 8.57, 1.15], [4.18, 9.53, 1.99], [0.6, 6.57, 1.99], [4.18, 9.53, 21.92], [0.6, 6.57, 21.92], [1.78, 8.57, 22.76], [3.0, 11.53, 22.76], [7.78, 11.53, 1.15], [6.56, 8.57, 1.15], [8.95, 9.53, 1.99], [5.38, 6.57, 1.99], [8.95, 9.53, 21.92], [5.38, 6.57, 21.92], [6.56, 8.57, 22.76], [7.78, 11.53, 22.76], [-4.14, 10.6, 0.0], [-0.64, 7.63, 0.0], [0.64, 4.67, 0.0], [4.14, 1.71, 0.0], [0.64, 10.6, 0.0], [4.14, 7.63, 0.0], [5.42, 10.6, 0.0], [8.92, 7.63, 0.0], [-4.19, 8.43, 3.97], [-0.58, 11.39, 3.97], [-1.77, 9.44, 5.01], [-2.99, 6.49, 5.02], [-1.78, 11.28, 6.92], [-2.95, 8.35, 6.93], [-4.13, 6.44, 7.92], [-0.58, 9.34, 8.0], [-4.25, 8.25, 9.95], [-0.58, 11.2, 9.94], [-1.7, 9.22, 10.82], [-3.28, 6.17, 10.77], [-3.28, 6.17, 13.14], [-1.7, 9.22, 13.1], [-4.25, 8.25, 13.96], [-0.58, 11.2, 13.97], [-0.58, 9.34, 15.91], [-4.13, 6.43, 15.99], [-2.95, 8.35, 16.98], [-1.78, 11.27, 16.99], [-2.99, 6.49, 18.89], [-1.78, 9.44, 18.9], [-0.58, 11.39, 19.94], [-4.19, 8.43, 19.94], [0.59, 2.51, 3.97], [4.19, 5.46, 3.97], [2.99, 3.52, 5.01], [1.78, 0.56, 5.01], [2.99, 5.34, 6.91], [1.78, 2.4, 6.9], [0.6, 0.45, 7.97], [4.21, 3.42, 7.94], [0.59, 2.33, 9.95], [4.18, 5.23, 9.94], [3.1, 3.19, 10.8], [1.77, 0.36, 10.78], [1.76, 0.36, 13.13], [3.1, 3.19, 13.11], [0.58, 2.33, 13.96], [4.18, 5.23, 13.97], [4.2, 3.42, 15.97], [0.6, 0.45, 15.94], [1.78, 2.4, 17.01], [2.99, 5.34, 17.0], [1.78, 0.56, 18.9], [2.99, 3.52, 18.91], [4.19, 5.46, 19.94], [0.59, 2.51, 19.94], [0.59, 8.43, 3.97], [4.19, 11.39, 3.97], [2.99, 9.43, 5.01], [1.78, 6.48, 5.01], [2.99, 11.28, 6.89], [1.78, 8.31, 6.92], [0.58, 6.37, 7.99], [4.18, 9.26, 7.93], [0.57, 8.19, 9.95], [4.21, 11.11, 9.52], [2.85, 8.93, 10.8], [1.87, 6.13, 10.8], [1.87, 6.14, 13.12], [2.85, 8.93, 13.11], [0.57, 8.19, 13.96], [4.21, 11.11, 14.39], [4.18, 9.26, 15.98], [0.58, 6.37, 15.92], [1.78, 8.31, 16.99], [2.99, 11.28, 17.02], [1.78, 6.47, 18.9], [2.99, 9.43, 18.9], [4.19, 11.39, 19.94], [0.59, 8.43, 19.94], [5.37, 8.42, 3.97], [8.97, 11.39, 3.97], [7.77, 9.44, 5.01], [6.57, 6.47, 5.01], [7.77, 11.28, 6.92], [6.57, 8.31, 6.91], [5.38, 6.37, 7.97], [8.96, 9.32, 7.96], [5.36, 8.18, 9.91], [8.94, 11.1, 9.89], [7.79, 9.16, 10.79], [6.58, 6.22, 10.8], [6.58, 6.21, 13.11], [7.79, 9.16, 13.12], [5.35, 8.17, 14.0], [8.94, 11.1, 14.02], [8.96, 9.32, 15.96], [5.37, 6.37, 15.94], [6.57, 8.31, 17.0], [7.77, 11.28, 17.0], [6.57, 6.47, 18.9], [7.77, 9.44, 18.9], [8.97, 11.39, 19.94], [5.37, 8.42, 19.94], [-1.78, 7.5, 3.03], [-3.0, 10.46, 3.02], [-0.6, 7.4, 5.99], [-4.18, 10.36, 5.96], [-2.97, 10.26, 8.93], [-1.81, 7.29, 8.99], [-4.13, 10.13, 11.96], [-2.97, 10.26, 14.98], [-1.81, 7.29, 14.92], [-4.18, 10.37, 17.95], [-0.6, 7.4, 17.93], [-1.78, 7.5, 20.88], [-3.0, 10.46, 20.89], [3.0, 1.57, 3.02], [1.78, 4.54, 3.02], [4.18, 1.49, 5.96], [0.59, 4.44, 5.97], [1.79, 4.32, 8.92], [3.0, 1.39, 8.86], [4.26, -1.04, 11.96], [0.61, 4.19, 11.96], [1.79, 4.32, 14.99], [3.0, 1.39, 15.05], [0.59, 4.44, 17.94], [4.18, 1.49, 17.95], [3.0, 1.57, 20.89], [1.78, 4.54, 20.89], [3.0, 7.5, 3.02], [1.78, 10.46, 3.02], [4.18, 7.38, 5.96], [0.6, 10.36, 5.97], [1.81, 10.26, 8.95], [2.98, 7.25, 8.89], [4.15, 7.09, 11.96], [0.71, 10.16, 11.96], [1.81, 10.26, 14.96], [2.98, 7.25, 15.02], [0.61, 10.36, 17.94], [4.18, 7.38, 17.96], [3.0, 7.5, 20.88], [1.78, 10.46, 20.89], [7.78, 7.5, 3.02], [6.56, 10.46, 3.03], [8.96, 7.4, 5.97], [5.38, 10.35, 5.96], [6.55, 10.23, 8.9], [7.78, 7.29, 8.91], [8.95, 7.16, 11.96], [6.55, 10.23, 15.02], [7.77, 7.29, 15.0], [5.38, 10.35, 17.94], [8.96, 7.39, 17.94], [7.78, 7.5, 20.89], [6.55, 10.46, 20.88], [-0.83, 6.82, 11.96]]}, "notes_on_the_results": {"doubts": ["For Al in place of Ti, with one Ti vacancy, at the boundary: its route along [100] passes a form with an atom on another element's site, and such routes weren't sought systematically."]}, "run_times": ["search for forms and paths on the learned potential PET-MAD (191 atoms): 5,946 s on 16 vCPUs (Intel Xeon).", "r²SCAN relaxations of forms, paths and saddles in the DFT code, 10 runs (191 atoms): 11 to 268 s each on one H100.", "force constants on the learned potential PET-MAD, from which DFT's optimiser starts, 8 runs (191 atoms): 48 to 352 s each on 8 vCPUs (AMD EPYC, Intel Xeon).", "search for forms and paths on the learned potential PET-MAD, 12 runs (95 to 191 atoms): 3 to 1,278 s each on 8 vCPUs (AMD EPYC, Intel Xeon).", "r²SCAN single point, with a search for lower electronic states, in the DFT code, 12 runs (191 atoms): 31 to 43 s each on one H100.", "PBEsol stresses of the perfect crystal, for its lattice, in the DFT code (6 atoms): 76 s on 16 vCPUs (AMD EPYC).", "PBEsol single point, with a search for lower electronic states, in the DFT code, 4 runs (191 atoms): 21 to 27 s each on one H100.", "RPBE stresses of the perfect crystal, for its lattice, in the DFT code (6 atoms): 59 s on 16 vCPUs (AMD EPYC).", "RPBE single point, with a search for lower electronic states, in the DFT code, 4 runs (191 atoms): 21 to 25 s each on one H100.", "r²SCAN single point, with a search for lower electronic states, in the DFT code (192 atoms): 27 s on one H200.", "PBEsol single point, with a search for lower electronic states, in the DFT code (192 atoms): 19 s on one H200.", "RPBE single point, with a search for lower electronic states, in the DFT code (192 atoms): 24 s on one H200.", "r²SCAN relaxations of forms, paths and saddles in the DFT code, 9 runs (95 atoms): 125 to 1,899 s each on 8 vCPUs (AMD EPYC, AMD EPYC 9755).", "r²SCAN single point, with a search for lower electronic states, in the DFT code, 6 runs (95 to 96 atoms): 278 to 462 s each on 8 vCPUs (AMD EPYC, AMD EPYC 9755).", "PBEsol single point, with a search for lower electronic states, in the DFT code, 4 runs (95 to 96 atoms): 115 to 177 s each on 8 vCPUs (AMD EPYC, Intel Xeon).", "RPBE single point, with a search for lower electronic states, in the DFT code, 4 runs (95 to 96 atoms): 99 to 152 s each on 8 vCPUs (AMD EPYC, AMD EPYC 9755)."]}